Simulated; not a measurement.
{"formula": "GeIrSe", "space_group": "P2_1/c", "property": "orbital make-up of the electronic states", "method": {"name": "r²SCAN, with Löwdin's projections of the states", "program": "our DFT code", "known_error": "In our tests on 61 crystals, our DFT code and VASP agreed within 0.05 eV on a centre and 1 point on a share nine times in ten, but another choice of orbitals often changes a share by 10 to 60% of itself, and typically moves a centre by 0.1 eV, or by 0.3 for an early metal's d and 0.7 for a metal's p."}, "notes": ["Our DFT code projects the states on free atoms' orbitals, made orthogonal by Löwdin's method, and our own script averages over energy, so counts and shares are approximate.", "A shell's centre is the mean energy of the middle 80% of its filled states, over all its element's atoms, and its marks are the means around their 10% and 90% points. Its count includes its share of the bonds, so a formally empty shell has one too.", "Energies are from the valence-band top, and states are counted down to −12 eV, or −17 for Ge 4s, Ge 4p and Se 4p. A shell may have gaps between its marks, so its centre is a mean and needn't be a level. Weight in a distant band can pull a mark far out, and the centre too.", "The shares of the highest filled and the lowest empty state are means over any states that are degenerate with them. Those within 0.3 eV can differ, since a flatter band nearby can outweigh that state.", "The rest of the states lies in shells that aren't named, such as most elements' outer s, or in no orbital, as between the atoms. Most metals' empty p shells aren't projected on, so their neighbours' counts and shares take in part of that weight.", "These states are calculated without spin–orbit coupling, which would split Ir 5d and Se 4p."], "structure": {"cell": {"a": 6.155, "b": 6.15, "c": 6.263, "beta": 113.4}, "sites": [["Ge", "4e", 0.1551, 0.1416, 0.3257], ["Ir", "4e", 0.2286, 0.0035, 0.7089], ["Se", "4e", 0.3405, 0.6194, 0.6319]], "relaxed_in": "r²SCAN", "starting_structure": "a guess, made by putting other elements into another crystal's structure, and relaxing or resizing it with learned potentials"}, "values": {"filled_shells": {"Ge 4s": {"electrons_per_atom": 1.5, "centre_eV": -8.46, "lower_mark_eV": -10.4, "upper_mark_eV": -3.6}, "Ge 4p": {"electrons_per_atom": 2.5, "centre_eV": -3.45, "lower_mark_eV": null, "upper_mark_eV": -0.8}, "Ir 5d": {"electrons_per_atom": 7.9, "centre_eV": -2.84, "lower_mark_eV": -5.5, "upper_mark_eV": -1.1}, "Se 4p": {"electrons_per_atom": 4.3, "centre_eV": -3.9, "lower_mark_eV": -6.8, "upper_mark_eV": -1.0}}, "shares_within_0.3_eV_of_the_valence_band_top_percent": {"Se 4p": 35, "Ge 4p": 33, "Ir 5d": 26, "Ge 4s": 1, "the rest": 5}, "shares_within_0.3_eV_of_the_conduction_band_bottom_percent": {"Ir 5d": 49, "Se 4p": 17, "Ge 4p": 15, "Ge 4s": 7, "the rest": 11}, "shares_of_the_highest_filled_state_percent": {"Ge 4p": 35, "Ir 5d": 31, "Se 4p": 29, "Ge 4s": 1, "the rest": 5}, "shares_of_the_lowest_empty_state_percent": {"Ir 5d": 51, "Se 4p": 15, "Ge 4p": 13, "Ge 4s": 8, "the rest": 13}}, "ground_state": {"method": "r²SCAN", "program": "our DFT code", "energy_above_hull_meV_per_atom": 0, "magnetic_order": "none"}, "notes_on_the_results": {"notes": ["Part of Ge 4p lies far down, among the s bands, which pull its lower mark down to −8.5 eV, so that isn't given as a value.", "The remaining notes are on the crystal's structure and ground state.", "An estimate puts this formula's other structure higher. It rests on a stored DFT result in our DFT code's r²SCAN+rVV10, shifted by a fit to the scale of our DFT code's r²SCAN. Only the shift depends on a structure that a learned potential relaxed.", "At its size, the gap in r²SCAN is typically 20 to 40% too narrow, by our tests, and can be under half the real one."]}, "run_times": {"this_property": ["Our DFT code, r²SCAN single point with density of states (12 atoms, 100 k-points, 900-point k-mesh for the density of states): 55 s on 16 vCPUs (Intel Xeon)."]}}